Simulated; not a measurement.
{"formula": "LiCmSiO4", "space_group": "P2_1/c", "property": "magnetic ground state among collinear orders", "method": {"name": "r²SCAN", "program": "dft", "known_error": "On compounds of Ce, Yb and the actinides in our tests, it told rightly whether a magnet has a net moment or is an antiferromagnet in 29 of 41, and gave moments to 30 of 43 that have no magnetic order."}, "notes": ["The moments are spins alone, and a site's is that within a sphere whose radius is about 0.4 of its atom's shortest bond.", "The values with spin–orbit coupling rest on a further run, with no atom moved and the spins started along c. All the others leave it out.", "Nearly all the compounds of Cm from which the hull is built are copies of like elements' compounds, so a missing competing phase is likelier than usual.", "The gap in r²SCAN is typically 20 to 30% too narrow, by our tests.", "With spin–orbit coupling a gap in r²SCAN is usually too narrow, so it needn't be nearer the real one than the gap without."], "caution": "Some of these results are doubtful; see the notes after them.", "values": {"magnetic_order": "antiferromagnetic", "kind_of_order_is_decided_in_this_method": true, "net_moment_μB_per_formula_unit": 0.0, "site_moments_μB": {"Cm": [6.41, -6.41]}, "with_spin_orbit": {"sizes_of_spin_moments_μB": {"Cm": 6.23}}, "without_it_on_the_same_k_points": {"sizes_of_spin_moments_μB": {"Cm": 6.41}}, "list_of_orders": [{"order": "spins opposed in all of the Cm–Cm pairs at 3.76 Å, all at 3.94 Å and none at 4.92 Å", "energy_meV_per_magnetic_atom": -9.3}, {"order": "the ground state's order (spins opposed in all of the Cm–Cm pairs at 3.76 Å, all at 3.94 Å and all at 4.92 Å)", "energy_meV_per_magnetic_atom": -9.2}, {"order": "spins opposed in all of the Cm–Cm pairs at 3.76 Å, none at 3.94 Å and all at 4.92 Å", "energy_meV_per_magnetic_atom": -7.2}, {"order": "spins opposed in all of the Cm–Cm pairs at 3.76 Å, none at 3.94 Å and none at 4.92 Å", "energy_meV_per_magnetic_atom": -7.1}, {"order": "parallel spins", "energy_meV_per_magnetic_atom": 0}]}, "structure": {"cell": {"a": 5.516, "b": 6.317, "c": 11.09, "beta": 113.2}, "sites": [["Li", "4e", 0.0767, 0.1325, 0.428], ["Cm", "4e", 0.4408, 0.6184, 0.6504], ["Si", "4e", 0.09, 0.6517, 0.3571], ["O", "4e", 0.1732, 0.6634, 0.9686], ["O", "4e", 0.2132, 0.0674, 0.9409], ["O", "4e", 0.2282, 0.1411, 0.2239], ["O", "4e", 0.2321, 0.6613, 0.2522]], "relaxed_in": "r²SCAN", "starting_structure": "a guess, made by putting other elements into another crystal's structure, with its cell estimated from like compounds, by learned potentials and a fit to DFT's volumes"}, "ground_state": {"method": "r²SCAN", "program": "dft", "energy_above_hull_meV_per_atom": 3}, "notes_on_the_results": {"notes": ["By their coarse meshes of k-points, the list's energies can be several meV off.", "Spins are opposed in all of the Cm–Cm pairs at 3.76 Å and in all at 3.94 Å. The spins form alternating (001) layers, 2.0 to 3.1 Å apart.", "This is the lowest state found from 13 collinear starts. The list's distances and energies, per Cm, are from rougher runs with fewer k-points, on the structure relaxed from parallel spins. With the full k-points, and relaxed only where that promised a gain, this state lies 9.2 meV per Cm below parallel spins. Relaxing this order promised next to no gain, so its structure is the one to which the parallel start relaxed. The order that is lowest in the list has no final run to set against this one, so the pattern of the opposed spins is in doubt. The list leaves out further states, from −5.9 up."]}}